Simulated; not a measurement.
{"material": "Fm-3m Pt(100) on Fm-3m MgO(100)", "family": "metals on semiconductors and insulators", "design": {"substrate": "MgO", "film": "Pt", "fit": 1}, "method": "One abrupt interface between two stoichiometric slabs in vacuum, at 0 K, with the film strained to the substrate. Indices are on the axes of each space group's standard setting. Each crystal was relaxed beforehand in r²SCAN+rVV10 in VASP. The learned potential PET-MAD ranked its faces and endings, and with D3 chose the arrangement, and but for magnetic metals and some other magnets set the film's thinning and inner displacements and each slab's far face, which DFT holds as they are. r²SCAN+rVV10 in our DFT code (PAW, 480 eV, dipole correction) relaxed up to 6 Å on each side of the interface, and the same atoms of each slab alone, for up to three pairs of endings. The values are those of the pair with the highest work of separation less the cost of its two cuts, which is the potential's less what the bare slabs gain in DFT. Band edges are those of the unstrained bulk crystals in HSE06, plus any spin–orbit shift from r²SCAN in VASP, lined up by the atoms' potentials in each slab's middle, and followed to the interface along any field there.", "check_against_measurements": {"summary": "The barriers were compared with published measurements on 249 pairs, whatever face was measured and with a pair's two barriers related by its measured gap, and were 0.45 eV off for electrons and 0.53 for holes (root mean square), with the largest misses on wide gaps. Their differences between two substrates under one metal beat predicting none, though for electrons only narrowly without the gaps of over 5 eV, but those between two metals on one substrate didn't: they were 0.44 eV off against 0.38, though 70% of those measured at 0.2 eV or more had the right sign. The works were compared with those of 62 pairs, mostly from liquid drops on ceramics or glass and then raised by 28% (the median by which the solid metals' calculated surface energies exceed their liquids' measured surface tensions), and were 0.76 J/m² too high on average, most of all on nitrides, SiC and diamond, and their differences were worse than predicting none (1.04 against 0.54 J/m²). The dipole is unchecked. Where two metals' barriers were calculated to differ by 0.65 eV or more, the measured difference was typically a third of that, so a ranking of metals is the calculation's, and may not hold in real contacts. The 25 electron barriers that were calculated at 0.6 eV or less, with 1.5 eV or more for holes, were 0.5 eV too low on average. About a fifth of the library was added after this comparison: most of its magnets, ordered alloys and semimetals, every crystal of over 24 atoms, and those with Pr, Nd or a noble gas. Eleven electron barriers with those metals, seven of them Cr's, were then 0.77 eV off, or 0.43 without Cr on BN, which was 2.2 eV too low. Three more were stopped unfinished.", "properties": {"electron barrier": {"bar": "missed, with an error in a change of substrate of 0.63 eV, against a bar of 0.40 and 1.31 for predicting no change", "least_change_taken_as_resolved": "0.65 eV"}, "hole barrier": {"bar": "missed, with an error in a change of substrate of 0.80 eV, against a bar of 0.40 and 1.71 for predicting no change", "least_change_taken_as_resolved": "0.8 eV"}}, "failed": {"a barrier's change between two metals on one substrate": "an error of 0.44 eV, against a bar of 0.40 and 0.38 for predicting no change", "work of separation": "an error in a change of 1.04 J/m², against a bar of 0.45 and 0.54 for predicting no change"}}, "known_limit": "Against measurements of liquid metals on crystals with a gap, this method's works of separation did worse than predicting no change. They are those of ideal, clean faces, and can be many times the measured ones, above all on diamond, SiC and nitrides. Our DFT code often warns that a k-mesh, which is shifted off Γ, lacks the crystal's symmetry. For 107 bulk crystals with that warning, the HSE06 gaps were within 0.1 eV of VASP's. Its effect on the slabs is untested.", "warnings": ["Nothing tests how far the two crystals would react in time, or whether this interface could be grown. Other faces, endings or oxygen contents can give very different values."], "substrate": {"formula": "MgO", "space_group": "Fm-3m", "lattice_lengths_A": [4.185, 4.185, 4.185], "face": "(100)", "cells_in_the_ending": 1, "outer_planes_before_relaxing": "MgO, MgO at 2.1 Å", "on_the_relaxed_bare_face": "each element's outermost atom lies at a depth of 0.0 Å for O and 0.0 Å for Mg", "hse06_gap_eV": 6.69, "r2scan_rvv10_gap_without_spin_orbit_coupling_eV": 5.78, "spin_orbit_coupling_included": false, "bare_ionisation_energy_eV": 6.3, "bare_electron_affinity_eV": -0.39}, "film": {"formula": "Pt", "space_group": "Fm-3m", "lattice_lengths_A": [3.935, 3.935, 3.935], "face": "(100)", "cells_in_the_ending": 1, "outer_planes_before_relaxing": "Pt, Pt at 2.0 Å", "note": "The lattice lengths are the unstrained crystal's, and the bare levels the strained film's.", "bare_work_function_eV": 5.83}, "fit": "9 cells of Pt(100) on 8 of MgO(100), with [01-1] along [001], in 70.0 Å² and 198 atoms; the film is strained by +0.2% and +0.2% in the plane and −0.3% along its normal", "values": {"electron_barrier_eV": 4.3, "hole_barrier_eV": 2.39, "work_of_separation_J_per_m2": 1.09, "shortest_distance_across_A": 2.16, "interface_dipole_eV": 1.92}, "standard_errors": {}, "definitions": {"electron_barrier_eV": "The substrate's conduction edge less the Fermi level.", "hole_barrier_eV": "The Fermi level less the substrate's valence edge.", "work_of_separation_J_per_m2": "The energy to part the interface into two relaxed slabs, with the film still strained.", "shortest_distance_across_A": "The shortest distance between an atom of the substrate and one of the film.", "interface_dipole_eV": "How far joining raises the film's levels against the substrate's, from where a common vacuum level puts them."}, "search": ["the learned potential PET-MAD, with D3's dispersion, relaxed 32 placings, and has a work of separation of 1.32 J/m² for this one", "MgO ends, before relaxing and in one cell of its face, in MgO, MgO at 2.1 Å"], "other_endings": [], "bonding": "shortest distance across 2.16 Å (Pt–O, the film's atom first); contacts within 1.17 times their covalent radii and 0.7 Å of both atoms' shortest: Pt–O 1.4 per nm² at 2.16 Å, Pt–Mg 17.1 per nm² at 2.79–3.04 Å", "structure": {"cell_A": [[5.918, 5.918, 0.0], [-5.918, 5.918, 0.0], [0.0, 0.0, 43.2]], "symbols": "Mg O Mg O Mg O Mg O Mg O Mg O Mg O Mg O Mg O Mg O Mg O Mg O Mg O Mg O Mg O Mg O Mg O Mg O Mg O Mg O Mg O Mg O Mg O Mg O Mg O Mg O Mg O Mg O Mg O Mg O Mg O Mg O Mg O Mg O Mg O Mg O Mg O Mg O Mg O Mg O Mg O Mg O Mg O Mg O Mg O Mg O Mg O Mg O Mg O Mg O Mg O Mg O Mg O Mg O Mg O Mg O Mg O Mg O Mg O Mg O Mg O Mg O Mg O Mg O Mg O Mg O Mg O Mg O Mg O Mg O Mg O Mg O Pt Pt Pt Pt Pt Pt Pt Pt Pt Pt Pt Pt Pt Pt Pt Pt Pt Pt Pt Pt Pt Pt Pt Pt Pt Pt Pt Pt Pt Pt Pt Pt Pt Pt Pt Pt Pt Pt Pt Pt Pt Pt Pt Pt Pt Pt Pt Pt Pt Pt Pt Pt Pt Pt", "substrate_atoms": 144, "positions_from_the_learned_potential_A": [[2.96, 8.88, 7.05], [-1.48, 4.44, 7.04], [-1.48, 4.44, 9.14], [2.96, 8.88, 9.16], [-0.0, 5.92, 11.23], [-1.48, 4.44, 11.25], [-1.48, 4.44, 13.34], [-2.96, 5.92, 13.34], [-2.96, 2.96, 15.43], [-1.48, 4.44, 15.43], [-1.48, 4.44, 17.52], [-0.0, 2.96, 17.52], [2.96, 8.88, 19.64], [-1.48, 4.44, 19.59], [-1.48, 4.44, 21.72], [2.95, 8.86, 21.7], [-2.93, 2.98, 23.85], [-1.48, 4.44, 23.75], [-2.96, 5.92, 7.05], [-1.48, 7.4, 7.04], [-1.48, 7.4, 9.14], [-2.96, 5.92, 9.16], [-0.0, 8.88, 11.23], [-1.48, 7.4, 11.25], [-1.48, 7.4, 13.34], [2.96, 2.96, 13.34], [-2.96, 5.92, 15.43], [-1.48, 7.4, 15.43], [-1.48, 7.4, 17.52], [-0.0, 5.92, 17.52], [-2.96, 5.92, 19.63], [-1.47, 7.4, 19.59], [-1.49, 7.4, 21.73], [-2.95, 5.91, 21.67], [-2.96, 5.92, 23.88], [-1.47, 7.4, 23.76], [5.92, 5.92, 7.05], [1.48, 1.48, 7.04], [1.48, 1.48, 9.14], [5.92, 5.92, 9.16], [2.96, 2.96, 11.23], [1.48, 1.48, 11.25], [1.48, 1.48, 13.34], [0.0, 2.96, 13.34], [0.0, 0.0, 15.43], [1.48, 1.48, 15.43], [1.48, 1.48, 17.52], [-2.96, 5.92, 17.52], [-5.92, 5.92, 19.63], [-4.44, 7.4, 19.58], [-4.44, 7.4, 21.72], [-0.0, 11.83, 21.68], [-5.91, 5.92, 23.87], [-4.44, 7.4, 23.73], [-0.0, 2.96, 7.05], [1.48, 4.44, 7.04], [1.48, 4.44, 9.14], [-0.0, 2.96, 9.16], [2.96, 5.92, 11.23], [1.48, 4.44, 11.25], [1.48, 4.44, 13.34], [0.0, 5.92, 13.34], [-0.0, 2.96, 15.43], [1.48, 4.44, 15.43], [1.48, 4.44, 17.52], [2.96, 2.96, 17.52], [0.0, 2.96, 19.63], [1.48, 4.44, 19.59], [1.48, 4.43, 21.73], [-0.0, 2.96, 21.67], [0.01, 2.96, 23.88], [1.48, 4.44, 23.76], [-0.0, 5.92, 7.05], [1.48, 7.4, 7.04], [1.48, 7.4, 9.14], [-0.0, 5.92, 9.16], [2.96, 8.88, 11.23], [1.48, 7.4, 11.25], [1.48, 7.4, 13.34], [0.0, 8.88, 13.34], [-0.0, 5.92, 15.43], [1.48, 7.4, 15.43], [1.48, 7.4, 17.52], [2.96, 5.92, 17.52], [0.0, 5.92, 19.64], [1.48, 7.4, 19.59], [1.48, 7.4, 21.72], [0.02, 5.93, 21.7], [-0.02, 5.89, 23.85], [1.48, 7.4, 23.93], [-0.0, 8.88, 7.05], [1.48, 10.36, 7.04], [1.48, 10.36, 9.14], [-0.0, 8.88, 9.16], [-2.96, 5.92, 11.23], [1.48, 10.36, 11.25], [-4.44, 4.44, 13.34], [-5.92, 5.92, 13.34], [-0.0, 8.88, 15.43], [-4.44, 4.44, 15.43], [-4.44, 4.44, 17.52], [-2.96, 2.96, 17.52], [0.0, 8.88, 19.64], [1.48, 10.35, 19.59], [-4.44, 4.45, 21.73], [0.02, 8.86, 21.7], [-0.02, 8.9, 23.85], [1.48, 10.35, 23.77], [2.96, 2.96, 7.05], [4.44, 4.44, 7.04], [4.44, 4.44, 9.14], [2.96, 2.96, 9.16], [5.92, 5.92, 11.23], [4.44, 4.44, 11.25], [4.44, 4.44, 13.34], [2.96, 5.92, 13.34], [2.96, 2.96, 15.43], [4.44, 4.44, 15.43], [4.44, 4.44, 17.52], [-0.0, 8.88, 17.52], [-2.96, 8.88, 19.63], [-1.48, 10.36, 19.59], [-1.48, 10.36, 21.72], [-2.95, 8.88, 21.67], [-2.96, 8.87, 23.88], [-1.48, 10.36, 23.75], [2.96, 5.92, 7.05], [4.44, 7.4, 7.04], [4.44, 7.4, 9.14], [2.96, 5.92, 9.16], [-0.0, 2.96, 11.23], [4.44, 7.4, 11.25], [-1.48, 1.48, 13.34], [2.96, 8.88, 13.34], [2.96, 5.92, 15.43], [-1.48, 1.48, 15.43], [4.44, 7.4, 17.52], [5.92, 5.92, 17.52], [2.96, 5.92, 19.64], [4.44, 7.4, 19.59], [-1.47, 1.48, 21.73], [2.95, 5.93, 21.7], [2.99, 5.89, 23.85], [4.44, 7.4, 23.77], [-0.53, 3.43, 36.16], [-2.5, 3.43, 34.26], [-0.53, 3.43, 32.31], [-2.51, 3.42, 30.35], [-0.51, 3.41, 28.43], [-2.48, 3.45, 26.54], [1.44, 5.4, 36.16], [-0.53, 5.4, 34.26], [1.44, 5.4, 32.31], [-0.52, 5.41, 30.35], [1.45, 5.44, 28.38], [-0.53, 5.4, 26.54], [3.42, 7.37, 36.16], [1.45, 7.37, 34.26], [3.42, 7.37, 32.31], [1.45, 7.37, 30.36], [3.38, 7.37, 28.38], [1.48, 7.38, 26.16], [1.44, 1.46, 36.16], [-0.53, 1.45, 34.26], [1.44, 1.46, 32.31], [-0.52, 1.45, 30.36], [1.44, 1.45, 28.34], [-0.54, 1.46, 26.45], [3.42, 3.43, 36.16], [1.45, 3.43, 34.26], [3.42, 3.43, 32.31], [1.44, 3.42, 30.36], [3.4, 3.41, 28.43], [1.45, 3.44, 26.46], [5.39, 5.4, 36.16], [3.42, 5.4, 34.26], [5.39, 5.4, 32.31], [3.41, 5.41, 30.35], [5.41, 5.41, 28.43], [3.44, 5.38, 26.54], [-2.5, 5.4, 36.16], [-4.47, 5.4, 34.26], [-2.5, 5.4, 32.31], [-4.48, 5.41, 30.36], [-2.51, 5.42, 28.43], [-4.47, 5.39, 26.45], [-0.53, 7.37, 36.16], [-2.5, 7.37, 34.26], [-0.53, 7.37, 32.31], [-2.51, 7.37, 30.36], [-0.49, 7.37, 28.38], [-2.48, 7.38, 26.46], [1.44, 9.35, 36.16], [-0.53, 9.35, 34.26], [1.44, 9.35, 32.31], [-0.52, 9.34, 30.35], [1.45, 9.31, 28.38], [-0.53, 9.35, 26.54]], "relaxed_positions_A": [[2.96, 8.88, 7.05], [-1.48, 4.44, 7.04], [-1.48, 4.44, 9.14], [2.96, 8.88, 9.16], [-0.0, 5.92, 11.23], [-1.48, 4.44, 11.25], [-1.48, 4.44, 13.34], [-2.96, 5.92, 13.34], [-2.96, 2.96, 15.43], [-1.48, 4.44, 15.43], [-1.48, 4.44, 17.52], [0.0, 2.96, 17.52], [2.96, 8.88, 19.62], [-1.48, 4.44, 19.62], [-1.48, 4.44, 21.72], [2.94, 8.86, 21.75], [-2.93, 2.99, 23.87], [-1.48, 4.44, 23.79], [-2.96, 5.92, 7.05], [-1.48, 7.4, 7.04], [-1.48, 7.4, 9.14], [-2.96, 5.92, 9.16], [-0.0, 8.88, 11.23], [-1.48, 7.4, 11.25], [-1.48, 7.4, 13.34], [2.96, 2.96, 13.34], [-2.96, 5.92, 15.43], [-1.48, 7.4, 15.43], [-1.48, 7.4, 17.52], [0.0, 5.92, 17.52], [-2.96, 5.92, 19.62], [-1.47, 7.4, 19.62], [-1.49, 7.4, 21.73], [-2.95, 5.91, 21.71], [-2.96, 5.93, 23.84], [-1.48, 7.4, 23.81], [5.92, 5.92, 7.05], [1.48, 1.48, 7.04], [1.48, 1.48, 9.14], [5.92, 5.92, 9.16], [2.96, 2.96, 11.23], [1.48, 1.48, 11.25], [1.48, 1.48, 13.34], [0.0, 2.96, 13.34], [0.0, 0.0, 15.43], [1.48, 1.48, 15.43], [1.48, 1.48, 17.52], [-2.96, 5.92, 17.52], [-5.92, 5.92, 19.62], [-4.44, 7.4, 19.61], [-4.44, 7.4, 21.71], [-0.01, 11.83, 21.71], [-5.91, 5.92, 23.84], [-4.44, 7.4, 23.74], [-0.0, 2.96, 7.05], [1.48, 4.44, 7.04], [1.48, 4.44, 9.14], [-0.0, 2.96, 9.16], [2.96, 5.92, 11.23], [1.48, 4.44, 11.25], [1.48, 4.44, 13.34], [0.0, 5.92, 13.34], [0.0, 2.96, 15.43], [1.48, 4.44, 15.43], [1.48, 4.44, 17.52], [2.96, 2.96, 17.52], [0.0, 2.96, 19.62], [1.48, 4.44, 19.62], [1.48, 4.43, 21.73], [-0.01, 2.96, 21.71], [0.01, 2.95, 23.84], [1.48, 4.43, 23.81], [-0.0, 5.92, 7.05], [1.48, 7.4, 7.04], [1.48, 7.4, 9.14], [-0.0, 5.92, 9.16], [2.96, 8.88, 11.23], [1.48, 7.4, 11.25], [1.48, 7.4, 13.34], [0.0, 8.88, 13.34], [0.0, 5.92, 15.43], [1.48, 7.4, 15.43], [1.48, 7.4, 17.52], [2.96, 5.92, 17.52], [-0.0, 5.92, 19.62], [1.48, 7.4, 19.62], [1.48, 7.4, 21.69], [0.02, 5.94, 21.74], [-0.03, 5.89, 23.86], [1.48, 7.4, 24.05], [-0.0, 8.88, 7.05], [1.48, 10.36, 7.04], [1.48, 10.36, 9.14], [-0.0, 8.88, 9.16], [-2.96, 5.92, 11.23], [1.48, 10.36, 11.25], [-4.44, 4.44, 13.34], [-5.92, 5.92, 13.34], [0.0, 8.88, 15.43], [-4.44, 4.44, 15.43], [-4.44, 4.44, 17.52], [-2.96, 2.96, 17.52], [-0.0, 8.88, 19.62], [1.48, 10.35, 19.62], [-4.44, 4.44, 21.73], [0.02, 8.86, 21.75], [-0.03, 8.91, 23.87], [1.48, 10.36, 23.83], [2.96, 2.96, 7.05], [4.44, 4.44, 7.04], [4.44, 4.44, 9.14], [2.96, 2.96, 9.16], [5.92, 5.92, 11.23], [4.44, 4.44, 11.25], [4.44, 4.44, 13.34], [2.96, 5.92, 13.34], [2.96, 2.96, 15.43], [4.44, 4.44, 15.43], [4.44, 4.44, 17.52], [0.0, 8.88, 17.52], [-2.96, 8.88, 19.62], [-1.48, 10.36, 19.62], [-1.48, 10.36, 21.72], [-2.95, 8.88, 21.7], [-2.97, 8.87, 23.85], [-1.48, 10.36, 23.78], [2.96, 5.92, 7.05], [4.44, 7.4, 7.04], [4.44, 7.4, 9.14], [2.96, 5.92, 9.16], [-0.0, 2.96, 11.23], [4.44, 7.4, 11.25], [-1.48, 1.48, 13.34], [2.96, 8.88, 13.34], [2.96, 5.92, 15.43], [-1.48, 1.48, 15.43], [4.44, 7.4, 17.52], [5.92, 5.92, 17.52], [2.96, 5.92, 19.62], [4.43, 7.4, 19.62], [-1.47, 1.48, 21.73], [2.94, 5.94, 21.75], [2.99, 5.88, 23.87], [4.45, 7.4, 23.83], [-0.53, 3.42, 36.16], [-2.5, 3.42, 34.26], [-0.53, 3.42, 32.3], [-2.5, 3.42, 30.36], [-0.5, 3.39, 28.46], [-2.5, 3.43, 26.59], [1.44, 5.4, 36.16], [-0.53, 5.4, 34.26], [1.44, 5.4, 32.3], [-0.53, 5.4, 30.36], [1.44, 5.44, 28.42], [-0.53, 5.4, 26.57], [3.41, 7.37, 36.16], [1.44, 7.37, 34.26], [3.41, 7.37, 32.3], [1.44, 7.37, 30.41], [3.38, 7.37, 28.42], [1.45, 7.38, 26.21], [1.44, 1.45, 36.16], [-0.53, 1.45, 34.26], [1.44, 1.45, 32.3], [-0.53, 1.45, 30.39], [1.44, 1.45, 28.35], [-0.56, 1.45, 26.42], [3.41, 3.42, 36.16], [1.44, 3.42, 34.26], [3.41, 3.42, 32.3], [1.44, 3.42, 30.38], [3.38, 3.39, 28.46], [1.44, 3.45, 26.44], [5.39, 5.4, 36.16], [3.42, 5.4, 34.26], [5.39, 5.4, 32.3], [3.41, 5.4, 30.36], [5.42, 5.43, 28.45], [3.42, 5.39, 26.58], [-2.5, 5.4, 36.16], [-4.48, 5.4, 34.26], [-2.5, 5.4, 32.3], [-4.48, 5.4, 30.38], [-2.54, 5.43, 28.46], [-4.48, 5.37, 26.43], [-0.53, 7.37, 36.16], [-2.5, 7.37, 34.26], [-0.53, 7.37, 32.3], [-2.51, 7.37, 30.38], [-0.49, 7.37, 28.42], [-2.48, 7.37, 26.44], [1.44, 9.34, 36.16], [-0.53, 9.34, 34.26], [1.44, 9.34, 32.3], [-0.53, 9.34, 30.36], [1.44, 9.31, 28.42], [-0.54, 9.34, 26.58]], "largest_force_eV_per_A": 0.009}, "run_times": ["structure search with the learned potential PET-MAD and D3 (198 atoms): 265 s on 16 vCPUs (AMD EPYC).", "r²SCAN+rVV10 potentials and edges of a bulk crystal in our DFT code (2 atoms): 6 s on 16 vCPUs (Intel Xeon).", "HSE06 band edges of a bulk crystal in our DFT code (2 atoms): 4 s on 16 vCPUs (AMD EPYC).", "r²SCAN+rVV10 relaxation of a slab in our DFT code, 3 runs (54 to 198 atoms): 48 to 1,279 s each on 16 vCPUs (AMD EPYC, Intel Xeon).", "r²SCAN+rVV10 single point of a slab in our DFT code, 3 runs (54 to 198 atoms): 48 to 580 s each on 16 vCPUs (AMD EPYC, Intel Xeon)."]}